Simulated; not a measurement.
{"property": "segregation of a dopant, solute or vacancy to a planar fault", "host": "Ta", "host_structure": "bcc", "fault": "coherent twin boundary on (1 1 2)", "guest": "Si on a site of Ta", "series": ["Guests on sites of Ta at the coherent twin boundary on (1 1 2) in bcc Ta"], "definition": "A segregation energy is that of the cell with the guest at a site, less that with it at the reference, 8.8 Å from the fault's middle. A negative one means that the fault binds the guest. The crystal is mirrored across the boundary. As the clean fault relaxed, its two sides moved 0.5 Å sideways from the ideal structure's.", "method": "r²SCAN, with plane waves and PAW, in a fixed periodic cell of 156 sites, in which the faults lie 18 Å apart and the guest 9.3 Å from its images. The learned potential PET-MAD, which knows no charge, relaxed 15 starts, with the guest or its neighbours pushed off each site. r²SCAN relaxed every atom, from each ideal site, keeping each start's symmetry, with each grain's centre held sideways. The plane waves faded out smoothly about a cutoff of 330 eV, with Gaussian smearing of 0.2 eV, and energies are taken to zero width. It was relaxed on 4×4×1 k-points, and its energy is on 7×6×2 (generalised). The DFT code's search for lower electronic states ran on each final structure, on the coarser mesh, and included magnetic ones. PBEsol and RPBE repeated the main sites as single points on r²SCAN's structures, at 300 and 300 eV. The structures were scaled by 0.993 for PBEsol and 1.010 for RPBE, which brings the pure host to that functional's own volume. There is no spin–orbit coupling, and no vibration or temperature. Neighbours are listed out to 3.49 Å, or to 1.22 times the nearest one's distance if that is more.", "known_errors": "These segregation energies haven't been checked against measurements. Wider or longer cells, or denser k-meshes, moved the energies of ten substitutional solutes in nonmagnetic elemental metals by 0.005 eV (5%) on average, and at most by 0.02. Larger cells weren't tried in compounds. A search with three times the starts and no symmetry changed one of 13 cases drawn at random, none of them an interstitial, by over 0.01 eV. That was Ni in TiN, by 0.06, which can leave its site in several directions. A metal's expansion is an estimate, corrected by the finer mesh's stress and a guessed stiffness, and can differ by 0.05 Å from its relaxed structure's.", "segregation_energy_on_the_site_nearest_the_fault's_middle_eV": {"r2SCAN": -0.177, "PBEsol": -0.201, "RPBE": -0.174}, "agreement": "The methods agree on the sign. They span 0.027, or 15% of their mean size.", "sites": [{"height_ang": -0.67, "segregation_energy_eV": {"r2SCAN": -0.177, "PBEsol": -0.201, "RPBE": -0.174}, "r2SCAN": {"without_the_guest": {"neighbours_ang": "1 Ta at 2.810, 2 Ta at 2.856, 2 Ta at 2.862, 1 Ta at 2.909, 4 Ta at 3.054, 1 Ta at 3.258, 2 Ta at 3.385", "bader_charge_e": 0.02}, "neighbours_ang": "1 Ta at 2.780, 1 Ta at 2.785, 1 Ta at 2.802, 2 Ta at 2.810, 1 Ta at 2.820, 2 Ta at 3.026, 2 Ta at 3.097, 1 Ta at 3.157, 2 Ta at 3.339", "move_off_the_site_ang": 0.13, "bader_charge_e": -1.11, "segregation_on_the_coarser_mesh_eV": -0.165}}, {"height_ang": -2.08, "segregation_energy_eV": {"r2SCAN": -0.172, "PBEsol": -0.172, "RPBE": -0.184}, "r2SCAN": {"without_the_guest": {"neighbours_ang": "1 Ta at 2.810, 1 Ta at 2.824, 2 Ta at 2.843, 2 Ta at 2.856, 2 Ta at 2.862, 1 Ta at 3.281, 2 Ta at 3.289, 2 Ta at 3.385", "bader_charge_e": -0.04}, "neighbours_ang": "1 Ta at 2.736, 2 Ta at 2.776, 1 Ta at 2.781, 1 Ta at 2.804, 1 Ta at 2.854, 2 Ta at 2.912, 1 Ta at 3.028, 2 Ta at 3.238, 2 Ta at 3.446", "move_off_the_site_ang": 0.21, "bader_charge_e": -1.17, "segregation_on_the_coarser_mesh_eV": -0.144}}, {"height_ang": -3.38, "segregation_energy_eV": {"r2SCAN": 0.072}, "r2SCAN": {"without_the_guest": {"neighbours_ang": "2 Ta at 2.843, 3 Ta at 2.862, 2 Ta at 2.868, 1 Ta at 2.909, 1 Ta at 3.258, 2 Ta at 3.289, 2 Ta at 3.301, 1 Ta at 3.318", "bader_charge_e": 0.02}, "neighbours_ang": "1 Ta at 2.806, 2 Ta at 2.819, 1 Ta at 2.845, 2 Ta at 2.856, 1 Ta at 2.884, 1 Ta at 2.889, 2 Ta at 3.200, 1 Ta at 3.215, 1 Ta at 3.309, 2 Ta at 3.377", "move_off_the_site_ang": 0.09, "bader_charge_e": -1.11, "segregation_on_the_coarser_mesh_eV": 0.082}}, {"height_ang": -7.44, "segregation_energy_eV": {"r2SCAN": -0.024}, "r2SCAN": {"without_the_guest": {"neighbours_ang": "7 Ta at 2.862, 1 Ta at 2.866, 3 Ta at 3.302, 3 Ta at 3.309", "bader_charge_e": 0.0}, "neighbours_ang": "5 Ta at 2.842, 3 Ta at 2.852, 1 Ta at 3.264, 3 Ta at 3.297, 2 Ta at 3.313", "move_off_the_site_ang": 0.01, "bader_charge_e": -1.13, "segregation_on_the_coarser_mesh_eV": -0.012}}, {"height_ang": -8.79, "role": "the reference", "stands_at_eV": 0.0, "r2SCAN": {"without_the_guest": {"neighbours_ang": "8 Ta at 2.862, 6 Ta at 3.307", "bader_charge_e": 0.0}, "neighbours_ang": "2 Ta at 2.837, 6 Ta at 2.848, 2 Ta at 3.276, 4 Ta at 3.307", "move_off_the_site_ang": 0.0, "bader_charge_e": -1.13}}], "relaxation_volume_at_the_reference_from_the_cell's_pressure_r2SCAN_ang3": -5.0, "clean_fault_r2SCAN": {"energy_mJ_per_m2": 255, "expansion_along_the_normal_ang": 0.04, "volume_for_each_site_ang3": 18.09}, "perfect_crystal_r2SCAN": {"space_group": "Im-3m (229)", "unstrained_cell_to_which_the_indices_refer": {"a_ang": 3.305, "b_ang": 3.305, "c_ang": 3.305, "alpha": 90.0, "beta": 90.0, "gamma": 90.0}, "bulk_modulus_at_fixed_shape_and_sites_GPa": 200}, "structures_r2SCAN": {"about": "The atoms are those nearest the guest, in Å from it, with z along the fault's normal.", "cell_ang": [[0.0, -9.348, 0.0], [8.587, 4.674, 0.0], [0.0, 0.0, 35.15]], "at_a_height_of_-0.67_ang": ["Si 0.000 0.000 0.000", "Ta -2.777 0.000 0.110", "Ta -0.425 0.000 2.752", "Ta -1.025 0.000 -2.608", "Ta 0.882 -2.335 -1.291", "Ta 0.882 2.335 -1.291", "Ta 2.816 0.000 0.154", "Ta -1.362 2.300 1.419", "Ta -1.362 -2.300 1.419", "Ta 1.503 -2.292 1.441", "Ta 1.503 2.292 1.441", "Ta 1.833 0.000 -2.570", "Ta -1.980 2.357 -1.294", "Ta -1.980 -2.357 -1.294", "Ta 2.447 0.000 2.926", "Ta -3.346 0.000 2.841", "Ta 3.741 -2.331 -1.257", "Ta 3.741 2.331 -1.257", "Ta -0.043 -2.344 -3.949", "Ta -0.043 2.344 -3.949", "Ta -3.867 0.000 -2.588", "Ta 0.033 4.674 0.099", "Ta 0.463 -2.312 4.141", "Ta 0.463 2.312 4.141", "Ta -4.220 2.335 1.463", "Ta -4.220 -2.335 1.463"], "at_the_reference": ["Si 0.000 0.000 0.000", "Ta 0.958 0.000 2.670", "Ta -0.958 0.000 -2.670", "Ta 0.946 -2.329 -1.337", "Ta -0.946 2.329 1.337", "Ta 0.946 2.329 -1.337", "Ta -0.946 -2.329 1.337", "Ta 2.849 0.000 -0.001", "Ta -2.849 0.000 0.001", "Ta 1.886 0.000 -2.678", "Ta -1.886 0.000 2.678", "Ta 1.916 -2.338 1.342", "Ta -1.916 2.338 -1.342", "Ta 1.916 2.338 1.342", "Ta -1.916 -2.338 -1.342", "Ta 0.012 -2.339 4.028", "Ta -0.012 -2.339 -4.028", "Ta 0.012 2.339 4.028", "Ta -0.012 2.339 -4.028", "Ta -3.810 2.343 1.337", "Ta 3.810 -2.343 -1.337", "Ta -3.810 -2.343 1.337", "Ta 3.810 2.343 -1.337", "Ta 3.822 0.000 2.685", "Ta -3.822 0.000 -2.685", "Ta 0.000 -4.674 0.000"]}, "run_times": ["r²SCAN relaxation of the perfect crystal, in the DFT code (1 atoms): 18 s on 8 vCPUs (AMD EPYC).", "a search of a boundary's structures on the learned potential PET-MAD (26 atoms): 58 s on 16 vCPUs (AMD EPYC).", "r²SCAN relaxation of a fault, with single points of it and of the perfect crystal, in the DFT code, in which at least one calculation stopped for want of memory (26 atoms): 2,275 s on 16 vCPUs (AMD EPYC).", "a search of a guest's sites and forms on the learned potential PET-MAD (156 atoms): 52 s on 16 vCPUs (AMD EPYC).", "r²SCAN runs of the wide cell without a guest, in the DFT code, 2 runs (156 atoms): 519 to 1,662 s each on 16 vCPUs (AMD EPYC, Intel Xeon).", "r²SCAN relaxation and single point of a guest at one site, in the DFT code, 5 runs (156 atoms): 3,354 to 4,729 s each on 32 vCPUs (AMD EPYC 9755).", "PBEsol search for the perfect crystal's volume, in the DFT code (1 atoms): 7 s on 8 vCPUs (AMD EPYC).", "PBEsol single points on r²SCAN's structures, in the DFT code, 3 runs (156 atoms): 2,515 to 3,101 s each on 16 vCPUs (AMD EPYC 9755, Intel Xeon, Intel Xeon 6975P-C).", "RPBE search for the perfect crystal's volume, in the DFT code (1 atoms): 6 s on 8 vCPUs (AMD EPYC).", "RPBE single points on r²SCAN's structures, in the DFT code, 3 runs (156 atoms): 1,621 to 2,826 s each on 16 vCPUs (Intel Xeon, Intel Xeon 6975P-C)."]}